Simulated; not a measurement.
{"series": "Adsorption of HF on wurtzite ZnO(10-10), beyond DFT", "what_changes": "how the surface is ended", "about": "These values are gathered from the members' own records, and the series may have further members that aren't given here. A pair of members is compared in the methods that have both. The methods disagree on it if two put it in opposite orders, each by more than any stated margin, and it's otherwise too close to tell if one is within that margin. Signs are counted likewise. A percentage is null where the mean size is within the margin. Agreement between methods doesn't show that they're right.", "quantities": [{"quantity": "adsorption energy, in eV", "methods_and_checks": ["Plane-wave PAW DFT, with one adsorbate in a periodic slab's cell. A learned potential proposed the poses, r²SCAN+rVV10 relaxed the best, and the other functionals took its lowest structure, which they relaxed again on metals and left as it was elsewhere, so another form may be lower in them. Each value is for the lowest structure found in which the adsorbate stays whole, counted from the clean slab and the free adsorbate, and is negative for binding. A member that reacted in every start, or in effect in its lowest structure, is missing. Reactions weren't searched for and no barrier was calculated, so a member with no remark on a lower product may be only metastable too. Members can also differ in their cell, as each one's coverage shows, and unlike surfaces in their slab's thickness and in how fully they're ended. The methods beyond DFT are single points on r²SCAN+rVV10's structures. The RPA takes the whole slab and PBEsol's orbitals, and rSE adds renormalised single excitations. A CCSD(T)-corrected value is RPA+rSE's on the slab, or failing that r²SCAN+rVV10's, plus CCSD(T)'s difference from it on a capped cluster."], "members": [{"member": "fluorinated wurtzite ZnO(10-10), with 11.9 F per nm²", "note": "0.7 per nm²; hydrogen-bonded; counted from a metastable form of the clean slab; the search also met a lower product of a reaction, at -1.30 eV in r²SCAN+rVV10; in r²SCAN+rVV10 its class is unchecked against measurements; in RPA+rSE its class is unchecked against measurements", "RPA+rSE": -0.52, "RPA": -0.37, "r²SCAN+rVV10": -0.61, "rev-vdW-DF2": -0.41, "RPBE-D3": -0.33, "HSE06-D3": -0.43, "ωB97M-V": -0.53}, {"member": "hydroxylated wurtzite ZnO(10-10), with 3.0 terminal OH, 3.0 bridging OH and 3.0 H₂O per nm²", "note": "0.7 per nm²; hydrogen-bonded; the search also met a lower product of a reaction, at -0.97 eV in r²SCAN+rVV10; in r²SCAN+rVV10 its class is unchecked against measurements; in RPA+rSE its class is unchecked against measurements", "RPA+rSE": -0.75, "RPA": -0.63, "r²SCAN+rVV10": -0.84, "rev-vdW-DF2": -0.79, "RPBE-D3": -0.73, "HSE06-D3": -0.8, "ωB97M-V": -0.73}], "agreement": {"margin": 0.05, "all methods": {"on_each_member's_sign": {"agree": 2, "disagree": 0}, "on_each_pair's_order": {"agree": 1, "disagree": 0}}, "RPA against RPA+rSE": {"on_each_member's_sign": {"agree": 2, "disagree": 0}, "on_each_pair's_order": {"agree": 1, "disagree": 0}, "mean_difference": 0.135, "mean_absolute_difference_as_percent_of_the_mean_size": 21.3, "mean_absolute_difference_in_changes_between_members_as_percent_of_their_mean_size": 13.0}, "r²SCAN+rVV10 against RPA+rSE": {"on_each_member's_sign": {"agree": 2, "disagree": 0}, "on_each_pair's_order": {"agree": 1, "disagree": 0}, "mean_difference": -0.09, "mean_absolute_difference_as_percent_of_the_mean_size": 14.2, "mean_absolute_difference_in_changes_between_members_as_percent_of_their_mean_size": 0.0}, "rev-vdW-DF2 against RPA+rSE": {"on_each_member's_sign": {"agree": 2, "disagree": 0}, "on_each_pair's_order": {"agree": 1, "disagree": 0}, "mean_difference": 0.035, "mean_absolute_difference_as_percent_of_the_mean_size": 11.8, "mean_absolute_difference_in_changes_between_members_as_percent_of_their_mean_size": 65.2}, "RPBE-D3 against RPA+rSE": {"on_each_member's_sign": {"agree": 2, "disagree": 0}, "on_each_pair's_order": {"agree": 1, "disagree": 0}, "mean_difference": 0.105, "mean_absolute_difference_as_percent_of_the_mean_size": 16.5, "mean_absolute_difference_in_changes_between_members_as_percent_of_their_mean_size": 73.9}, "HSE06-D3 against RPA+rSE": {"on_each_member's_sign": {"agree": 2, "disagree": 0}, "on_each_pair's_order": {"agree": 1, "disagree": 0}, "mean_difference": 0.02, "mean_absolute_difference_as_percent_of_the_mean_size": 11.0, "mean_absolute_difference_in_changes_between_members_as_percent_of_their_mean_size": 60.9}, "ωB97M-V against RPA+rSE": {"on_each_member's_sign": {"agree": 2, "disagree": 0}, "on_each_pair's_order": {"agree": 1, "disagree": 0}, "mean_difference": 0.005, "mean_absolute_difference_as_percent_of_the_mean_size": 2.4, "mean_absolute_difference_in_changes_between_members_as_percent_of_their_mean_size": 13.0}}}]}